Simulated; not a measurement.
{"formula": "Rb5CmO4", "space_group": "Pmmn", "property": "magnetic ordering temperature, exchange couplings and magnons", "method": {"name": "r²SCAN+rVV10 fit to collinear orders' energies, with a classical Monte Carlo", "program": "The DFT code and UppASD 6.0.2", "known_error": "Our tests had too few crystals with such spins to give its error."}, "notes": ["These values belong to the calculated collinear order, which may well not be the real one, and another order would have others.", "The couplings are from the energies of collinear orders, with the relaxed crystal held. 15 runs were made, in cells of up to 40 atoms. The k-meshes have 12 to 24 points.", "The Curie–Weiss temperature is much rougher than an ordering temperature, and can have the wrong sign where couplings compete.", "With the same couplings, quantum spins S would have mean-field and Curie–Weiss temperatures (S + 1)/S times as large as these classical ones.", "The remaining notes are on the crystal's structure and ground state.", "Nearly all the compounds of Cm from which the hull is built are copies of like elements' compounds, so a missing competing phase is likelier than usual.", "The gap in r²SCAN+rVV10 is typically 20 to 30% too narrow, by our tests.", "With spin–orbit coupling a gap in r²SCAN+rVV10 is usually too narrow, so it needn't be nearer the real one than the gap without.", "r²SCAN+rVV10 can choose the wrong magnetic order, or give one to a crystal that really has none."], "caution": "Some of these results are doubtful; see the notes after them.", "values": {"neel_temperature_K": null}, "structure": {"origin_choice": 2, "cell": {"a": 8.479, "b": 8.99, "c": 6.56}, "sites": [["Rb", "2a", 0.25, 0.25, 0.1692], ["Rb", "8g", 0.0145, 0.5614, 0.2598], ["Cm", "2b", 0.25, 0.75, 0.7858], ["O", "4e", 0.25, 0.5413, 0.967], ["O", "4f", 0.5292, 0.25, 0.3922]], "relaxed_in": "r²SCAN+rVV10", "starting_structure": "a guess, made by putting other elements into another crystal's structure, with its cell estimated from like compounds, by learned potentials and a fit to DFT's volumes"}, "ground_state": {"method": "r²SCAN+rVV10", "program": "dft", "energy_above_hull_meV_per_atom": 0, "magnetic_order": "antiferromagnetic", "kind_of_order_is_decided_in_this_method": false}, "notes_on_the_results": {"notes": ["Because of the f moments of Cm, none of the figures below is given as a value.", "They are fitted to E = −Σ J e·e over pairs of unit vectors, so a positive J favours parallel spins. There are 5 couplings, out to 9.0 Å, which take in those of longer bonds. The fit misses the energies by 0.00 meV per spin, where those energies span 0.33 meV per spin. The spins are Cm 7.0 μB, by the orders' net moments. Spin–orbit coupling is left out, and the functional describes the f moments of Cm badly, so what follows may be far from the truth. One of the orders lies 0.13 meV per spin below the calculated order.", "The chief couplings in meV, each with the first atom's number of such neighbours and how their spins lie: Cm–Cm −0.05 (2 at 6.56 Å, parallel), −0.06 (4 at 6.79 Å, opposed), +0.01 (4 at 7.23 Å, opposed), −0.02 (2 at 8.48 Å, parallel), −0.01 (2 at 8.99 Å, parallel).", "All of one atom's couplings add up to: Cm +0.04 meV. In such a sum each counts as positive where it favours this order. In the model, parallel spins lie 0.20 meV per spin above this order, with the structure held.", "Cooled in UppASD, the model ends in another collinear order, 0.12 meV per spin below this order. That gain is 87.3% of the cooled state's energy. In that state the Cm–Cm pairs at 6.56 Å that are parallel in this order have a mean cosine of −1.00, and the Cm–Cm pairs at 7.23 Å that are opposed in this order have a mean cosine of +1.00.", "In a classical Monte Carlo (UppASD) the cooled state orders at 0.72 K, against 1.1 K in mean field. That state isn't the collinear order that was calculated. The Curie–Weiss temperature is −1.4 K for these classical spins.", "The remaining notes are on the crystal's structure and ground state.", "The magnetic order is undecided, since the lowest states are too close to rank with confidence."]}, "run_times": {"this_property": ["r²SCAN+rVV10 single point, 2 runs (20 atoms, 24 k-points, spin-polarised): 2.5 to 3.3 min each on 4 vCPUs (Intel Xeon).", "r²SCAN+rVV10 single point, 13 runs (40 atoms, spin-polarised): from 29 s (12 k-points) to 95 s (16 k-points) on 16 vCPUs, summing to 12 min.", "UppASD, classical Heisenberg Monte Carlo temperature scan with the model's ground state (2 spins and 14 couplings per cell, supercells of some thousands of spins): 33 s on 16 vCPUs (AMD EPYC).", "Together these used 3.9 vCPU-hours."]}}